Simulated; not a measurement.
{"formula": "SrGe2O5", "space_group": "P-1", "property": "elastic stiffness", "method": {"name": "r²SCAN, from the stresses under strains of about 1% with the atoms relaxed, at 0 K", "program": "dft", "known_error": "In our tests of r²SCAN on semiconductors and insulators without moments, the bulk modulus was typically 6% from the measured one (167 crystals), and the shear modulus 4%, mostly too high (57)."}, "notes": ["The constants are the independent ones, in Voigt's notation, with x along a and y in the plane of a and b.", "The first three moduli are a polycrystal's, as Hill's means of Reuss's and Voigt's bounds, and they give the sound speeds and the Debye temperature. The hydrostatic bulk modulus is a single crystal's, in the limit of zero pressure. The minimum conductivity is Cahill's estimate of what vibrations alone would carry in the same solid fully disordered, at high temperature, and isn't the crystal's.", "An elastically stable crystal can still have unstable vibrations.", "The remaining notes are on the crystal's structure and ground state.", "The gap in r²SCAN is typically 20 to 30% too narrow, by our tests."], "caution": "Some of these results are doubtful; see the notes after them.", "structure": {"cell": {"a": 5.565, "b": 5.632, "c": 6.936, "alpha": 105.64, "beta": 101.31, "gamma": 106.67}, "sites": [["Sr", "2i", 0.3459, 0.6777, 0.2216], ["Ge", "1a", 0, 0, 0], ["Ge", "1b", 0, 0, 0.5], ["Ge", "2i", 0.3018, 0.6818, 0.7314], ["O", "2i", 0.0385, 0.9141, 0.2362], ["O", "2i", 0.0797, 0.695, 0.8798], ["O", "2i", 0.2444, 0.3592, 0.5698], ["O", "2i", 0.2899, 0.8852, 0.5803], ["O", "2i", 0.3885, 0.2244, 0.0834]], "relaxed_in": "r²SCAN", "starting_structure": "a guess, made by putting other elements into another crystal's structure, and relaxing or resizing it with learned potentials"}, "values": {"bulk_modulus_GPa": 122, "shear_modulus_GPa": 58.3, "young_modulus_GPa": 151, "poisson_ratio": 0.29, "elastically_stable": true, "elastic_constants_GPa": {"C11": 207, "C12": 92.0, "C13": 88.1, "C22": 224, "C23": 85.5, "C33": 271, "C44": 47.4, "C55": 67.4, "C66": 87.5, "C14": -16.8, "C15": 32.3, "C16": -36.2, "C24": 14.3, "C25": 26.8, "C26": -16.6, "C34": -29.1, "C35": 7.0, "C36": -10.9, "C45": 27.3, "C46": 7.7, "C56": 11.2}, "density_g_per_cm3": 5.43, "hydrostatic_bulk_modulus_GPa": 108, "bulk_modulus_bounds_GPa": [108, 137], "shear_modulus_bounds_GPa": [46.9, 69.6], "universal_anisotropy_index": 2.7, "bulk_over_shear_modulus": 2.1, "young_moduli_along_x_y_z_GPa": [121, 158, 203], "linear_compressibilities_along_x_y_z_per_TPa": [4.77, 2.23, 2.3], "longitudinal_sound_speed_km_per_s": 6.07, "transverse_sound_speed_km_per_s": 3.28, "mean_sound_speed_km_per_s": 3.66, "debye_temperature_K": 476, "minimum_lattice_thermal_conductivity_W_per_m_K": 1.3}, "ground_state": {"method": "r²SCAN", "program": "dft", "energy_above_hull_meV_per_atom": 10, "magnetic_order": "none"}, "notes_on_the_results": {"notes": ["The crystal is so anisotropic that its polycrystal's shear modulus, and what follows from that, is only a rough guide."]}, "run_times": {"this_property": ["r²SCAN relaxation in a fixed cell for the elastic constants, 13 runs (16 atoms, 120 k-points): from 15 s (4 steps) to 25 s (5 steps) on 16 vCPUs (AMD EPYC), summing to 4.5 min."]}}